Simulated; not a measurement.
{"material": "Fm-3m NdSb(100) on Pm-3m SrTiO₃(100)", "family": "metals on semiconductors and insulators", "design": {"substrate": "SrTiO3", "film": "NdSb", "fit": 1}, "method": "One abrupt interface between two stoichiometric slabs in vacuum, at 0 K, with the film strained to the substrate. Indices are on the axes of each space group's standard setting. Each crystal was relaxed beforehand in r²SCAN+rVV10 in VASP. The learned potential PET-MAD ranked its faces and endings, and with D3 chose the arrangement, and but for magnetic metals and some other magnets set the film's thinning and inner displacements and each slab's far face, which DFT holds as they are. r²SCAN+rVV10 in our DFT code (PAW, 480 eV, dipole correction) relaxed up to 6 Å on each side of the interface, and the same atoms of each slab alone, for up to three pairs of endings. The values are those of the pair with the highest work of separation less the cost of its two cuts, which is the potential's less what the bare slabs gain in DFT. Band edges are those of the unstrained bulk crystals in HSE06, plus any spin–orbit shift from r²SCAN in VASP, lined up by the atoms' potentials in each slab's middle, and followed to the interface along any field there.", "check_against_measurements": {"summary": "The barriers were compared with published measurements on 249 pairs, whatever face was measured and with a pair's two barriers related by its measured gap, and were 0.45 eV off for electrons and 0.53 for holes (root mean square), with the largest misses on wide gaps. Their differences between two substrates under one metal beat predicting none, though for electrons only narrowly without the gaps of over 5 eV, but those between two metals on one substrate didn't: they were 0.44 eV off against 0.38, though 70% of those measured at 0.2 eV or more had the right sign. The works were compared with those of 62 pairs, mostly from liquid drops on ceramics or glass and then raised by 28% (the median by which the solid metals' calculated surface energies exceed their liquids' measured surface tensions), and were 0.76 J/m² too high on average, most of all on nitrides, SiC and diamond, and their differences were worse than predicting none (1.04 against 0.54 J/m²). The dipole is unchecked. Where two metals' barriers were calculated to differ by 0.65 eV or more, the measured difference was typically a third of that, so a ranking of metals is the calculation's, and may not hold in real contacts. The 25 electron barriers that were calculated at 0.6 eV or less, with 1.5 eV or more for holes, were 0.5 eV too low on average. About a fifth of the library was added after this comparison: most of its magnets, ordered alloys and semimetals, every crystal of over 24 atoms, and those with Pr, Nd or a noble gas. Eleven electron barriers with those metals, seven of them Cr's, were then 0.77 eV off, or 0.43 without Cr on BN, which was 2.2 eV too low. Three more were stopped unfinished.", "properties": {"electron barrier": {"bar": "missed, with an error in a change of substrate of 0.63 eV, against a bar of 0.40 and 1.31 for predicting no change", "least_change_taken_as_resolved": "0.65 eV"}, "hole barrier": {"bar": "missed, with an error in a change of substrate of 0.80 eV, against a bar of 0.40 and 1.71 for predicting no change", "least_change_taken_as_resolved": "0.8 eV"}}, "failed": {"a barrier's change between two metals on one substrate": "an error of 0.44 eV, against a bar of 0.40 and 0.38 for predicting no change", "work of separation": "an error in a change of 1.04 J/m², against a bar of 0.45 and 0.54 for predicting no change"}}, "known_limit": "Against measurements of liquid metals on crystals with a gap, this method's works of separation did worse than predicting no change. They are those of ideal, clean faces, and can be many times the measured ones, above all on diamond, SiC and nitrides.", "warnings": ["The 4f electrons of Nd are held in the core, as for a trivalent atom, by pslibrary's PAW files with an added f projector that was set by agreement with VASP.", "Nothing tests how far the two crystals would react in time, or whether this interface could be grown. Other faces, endings or oxygen contents can give very different values."], "caution": "Some of these results are doubtful; see the notes after them.", "substrate": {"formula": "SrTiO3", "space_group": "Pm-3m", "lattice_lengths_A": [3.902, 3.902, 3.902], "face": "(100)", "cells_in_the_ending": 1, "outer_planes_before_relaxing": "TiO₂, SrO at 2.0 Å", "on_the_relaxed_bare_face": "each element's outermost atom lies at a depth of 0.0 Å for O, 0.1 Å for Ti and 1.8 Å for Sr", "hse06_gap_eV": 3.34, "r2scan_rvv10_gap_without_spin_orbit_coupling_eV": 2.27, "spin_orbit_coupling_included": true, "bare_ionisation_energy_eV": 7.17, "bare_electron_affinity_eV": 3.83}, "film": {"formula": "NdSb", "space_group": "Fm-3m", "lattice_lengths_A": [6.386, 6.386, 6.386], "face": "(100)", "cells_in_the_ending": 1, "outer_planes_before_relaxing": "NdSb, NdSb at 3.2 Å", "on_the_relaxed_bare_face": "each element's outermost atom lies at a depth of 0.0 Å for Sb and 0.2 Å for Nd", "note": "The lattice lengths are the unstrained crystal's, and the bare levels the strained film's.", "bare_work_function_eV": 3.95}, "fit": "4 cells of NdSb(100) on 5 of SrTiO₃(100), with [01-1] along [012], in 76.1 Å² and 157 atoms; the film is strained by −3.4% and −3.4% in the plane and +0.4% along its normal", "values": {"electron_barrier_eV": 0.22, "hole_barrier_eV": 3.12, "work_of_separation_J_per_m2": 0.89, "shortest_distance_across_A": 2.45, "interface_dipole_eV": -0.1}, "standard_errors": {"electron_barrier_eV": 0.2, "hole_barrier_eV": 0.2, "interface_dipole_eV": 0.2}, "definitions": {"electron_barrier_eV": "The substrate's conduction edge less the Fermi level.", "hole_barrier_eV": "The Fermi level less the substrate's valence edge.", "work_of_separation_J_per_m2": "The energy to part the interface into two relaxed slabs, with the film still strained.", "shortest_distance_across_A": "The shortest distance between an atom of the substrate and one of the film.", "interface_dipole_eV": "How far joining raises the film's levels against the substrate's, from where a common vacuum level puts them.", "standard_errors": "Rough allowances for tied endings, a field in a slab, charge in r²SCAN's bands or a semimetal's gap on the k-mesh. They aren't statistical, and leave out the method's own error."}, "search": ["the learned potential PET-MAD, with D3's dispersion, relaxed 32 placings of 2 pairs of endings, and has a work of separation of 1.09 J/m² for this one", "SrTiO₃ ends, before relaxing and in one cell of its face, in TiO₂, SrO at 2.0 Å", "NdSb ends, before relaxing and in one cell of its face, in NdSb, NdSb at 3.2 Å", "the potential has no spin, and was given La in place of Nd"], "other_endings": ["in the same DFT with SrTiO₃ ending in SrO, TiO₂ at 2.0 Å, which ranks 0.27 J/m² behind: electron barrier 1.07 eV, hole barrier 2.27 eV, dipole +1.63 eV and work of separation 0.63 J/m², with a bare ionisation energy of 4.59 eV for SrTiO₃ and Nd–O nearest across (its joined cell's furthest atom, of Nd, moved 0.58 Å; less sure, for states deep in a bare slab's gap and the start of a reaction or of mixing)"], "bonding": "shortest distance across 2.45 Å (Nd–O, the film's atom first); contacts within 1.17 times their covalent radii and 0.7 Å of both atoms' shortest: Nd–O 7.9 per nm² at 2.45–2.61 Å, Sb–Ti 5.3 per nm² at 3.22–3.23 Å, Nd–Ti 1.3 per nm² at 3.58 Å", "structure": {"cell_A": [[3.902, 7.804, 0.0], [-7.804, 3.902, 0.0], [0.0, 0.0, 44.8]], "symbols": "Sr O Ti O O Sr O Ti O O Sr O Ti O O Sr O Ti O O Sr O Ti O O Sr O Ti O O Sr O Ti O O Sr O Ti O O Sr O Ti O O Sr O Ti O O Sr O Ti O O Sr O Ti O O Sr O Ti O O Sr O Ti O O Sr O Ti O O Sr O Ti O O Sr O Ti O O Sr O Ti O O Sr O Ti O O Sr O Ti O O Sr O Ti O O Sr O Ti O O Sr O Ti O O Sr O Ti O O Sr O Ti O O Nd Sb Nd Sb Nd Sb Nd Sb Nd Sb Nd Sb Nd Sb Nd Sb Nd Sb Nd Sb Nd Sb Nd Sb Nd Sb Nd Sb Nd Sb Nd Sb", "substrate_atoms": 125, "positions_from_the_learned_potential_A": [[-3.9, 3.9, 7.33], [-1.95, 5.85, 7.12], [-1.95, 5.85, 9.03], [-3.9, 5.85, 9.07], [-1.95, 3.9, 9.07], [-3.9, 3.9, 11.08], [-1.95, 5.85, 11.04], [-1.95, 5.85, 12.97], [-3.9, 5.85, 12.97], [-1.95, 3.9, 12.97], [-3.9, 3.9, 14.92], [-1.95, 5.85, 14.92], [-1.95, 5.85, 16.87], [-3.9, 5.85, 16.87], [-1.95, 3.9, 16.87], [-3.9, 3.9, 18.82], [-1.95, 5.85, 18.82], [-1.95, 5.85, 20.69], [-3.91, 5.85, 20.78], [-1.94, 3.9, 20.78], [-3.93, 3.89, 22.71], [-1.95, 5.86, 22.62], [-1.96, 5.84, 24.4], [-3.87, 5.88, 24.53], [-1.97, 3.94, 24.52], [-3.9, 7.81, 7.33], [-1.95, 9.75, 7.12], [-1.95, 9.76, 9.03], [-3.9, 9.75, 9.07], [-1.95, 7.8, 9.07], [-3.9, 7.8, 11.08], [-1.95, 9.75, 11.04], [-1.95, 9.76, 12.97], [-3.9, 9.76, 12.97], [-1.95, 7.8, 12.97], [-3.9, 7.8, 14.92], [-1.95, 9.76, 14.92], [-1.95, 9.76, 16.87], [-3.9, 9.76, 16.87], [-1.95, 7.8, 16.87], [-3.9, 7.8, 18.82], [-1.95, 9.76, 18.82], [-1.95, 9.75, 20.73], [-3.89, 9.76, 20.82], [-1.95, 7.82, 20.78], [-3.92, 7.83, 22.72], [-1.82, 9.78, 22.77], [-1.98, 9.62, 24.63], [-3.86, 9.84, 24.7], [-1.93, 7.77, 24.52], [-7.8, 3.9, 7.33], [-5.86, 5.85, 7.12], [-5.85, 5.85, 9.03], [-0.0, 1.95, 9.07], [-5.85, 3.9, 9.07], [-7.8, 3.9, 11.08], [-5.85, 5.85, 11.04], [-5.85, 5.85, 12.97], [0.0, 1.95, 12.97], [-5.85, 3.9, 12.97], [0.0, 0.0, 14.92], [-5.85, 5.85, 14.92], [-5.85, 5.85, 16.87], [0.0, 1.95, 16.87], [-5.85, 3.9, 16.87], [0.0, 0.0, 18.82], [-5.85, 5.85, 18.82], [-5.85, 5.86, 20.73], [-0.01, 1.95, 20.82], [-5.85, 3.92, 20.82], [3.9, 7.8, 22.75], [-5.87, 5.98, 22.77], [-5.74, 5.82, 24.62], [-0.03, 1.89, 24.7], [-5.92, 3.95, 24.7], [0.0, 3.9, 7.33], [1.95, 5.85, 7.12], [1.95, 5.85, 9.03], [-0.0, 5.85, 9.07], [-5.85, 7.8, 9.07], [0.0, 3.9, 11.08], [1.95, 5.85, 11.04], [1.95, 5.85, 12.97], [0.0, 5.85, 12.97], [1.95, 3.9, 12.97], [0.0, 3.9, 14.92], [1.95, 5.85, 14.92], [1.95, 5.85, 16.87], [0.0, 5.85, 16.87], [1.95, 3.9, 16.87], [0.0, 3.9, 18.82], [1.95, 5.85, 18.82], [1.95, 5.84, 20.73], [0.01, 5.85, 20.78], [-5.85, 7.81, 20.75], [0.01, 3.87, 22.71], [1.98, 5.74, 22.78], [1.82, 5.87, 24.63], [-0.03, 5.84, 24.52], [1.95, 3.92, 25.09], [0.0, 7.81, 7.33], [-1.95, 1.95, 7.12], [-1.95, 1.95, 9.03], [-0.0, 9.75, 9.07], [1.95, 7.8, 9.07], [0.0, 7.8, 11.08], [-1.95, 1.95, 11.04], [-1.95, 1.95, 12.97], [-3.9, 1.95, 12.97], [1.95, 7.8, 12.97], [0.0, 7.8, 14.92], [-1.95, 1.95, 14.92], [-1.95, 1.95, 16.87], [-3.9, 1.95, 16.87], [1.95, 7.8, 16.87], [0.0, 7.8, 18.82], [-1.95, 1.95, 18.82], [-1.96, 1.95, 20.73], [-3.9, 1.96, 20.74], [1.95, 7.79, 20.82], [0.02, 7.81, 22.71], [-2.07, 1.93, 22.78], [-1.92, 2.06, 24.63], [-3.9, 1.96, 25.1], [2.03, 7.78, 24.71], [0.98, 6.81, 37.5], [-1.95, 5.84, 37.67], [-1.95, 5.83, 34.31], [0.98, 6.81, 34.29], [1.01, 6.82, 30.96], [-1.95, 5.84, 31.1], [-1.95, 5.85, 27.95], [1.04, 6.79, 27.75], [-0.97, 2.91, 37.5], [-0.0, 9.74, 37.67], [0.0, 9.73, 34.31], [-0.98, 2.9, 34.29], [-0.97, 2.88, 30.97], [-0.0, 9.74, 31.05], [0.0, 9.75, 27.53], [-1.02, 2.85, 27.75], [-2.93, 8.76, 37.5], [-5.85, 7.79, 37.67], [-5.85, 7.78, 34.31], [-2.93, 8.76, 34.29], [-2.93, 8.8, 30.96], [-5.85, 7.79, 31.05], [-5.85, 7.8, 27.53], [-2.89, 8.85, 27.75], [-4.88, 4.86, 37.5], [-3.9, 11.69, 37.67], [-3.9, 11.68, 34.31], [-4.88, 4.86, 34.29], [-4.91, 4.86, 30.96], [-3.9, 11.69, 31.15], [-3.9, 11.7, 26.49], [-4.95, 4.91, 27.75]], "relaxed_positions_A": [[-3.9, 3.9, 7.33], [-1.95, 5.85, 7.12], [-1.95, 5.85, 9.03], [-3.9, 5.85, 9.07], [-1.95, 3.9, 9.07], [-3.9, 3.9, 11.08], [-1.95, 5.85, 11.04], [-1.95, 5.85, 12.97], [-3.9, 5.85, 12.97], [-1.95, 3.9, 12.97], [-3.9, 3.9, 14.92], [-1.95, 5.85, 14.92], [-1.95, 5.85, 16.87], [-3.9, 5.85, 16.87], [-1.95, 3.9, 16.87], [-3.9, 3.9, 18.82], [-1.95, 5.85, 18.82], [-1.95, 5.85, 20.71], [-3.91, 5.85, 20.78], [-1.95, 3.89, 20.78], [-3.94, 3.88, 22.74], [-1.95, 5.86, 22.62], [-1.96, 5.84, 24.4], [-3.88, 5.87, 24.48], [-1.96, 3.93, 24.48], [-3.9, 7.81, 7.33], [-1.95, 9.75, 7.12], [-1.95, 9.76, 9.03], [-3.9, 9.75, 9.07], [-1.95, 7.8, 9.07], [-3.9, 7.8, 11.08], [-1.95, 9.75, 11.04], [-1.95, 9.76, 12.97], [-3.9, 9.76, 12.97], [-1.95, 7.8, 12.97], [-3.9, 7.8, 14.92], [-1.95, 9.76, 14.92], [-1.95, 9.76, 16.87], [-3.9, 9.76, 16.87], [-1.95, 7.8, 16.87], [-3.9, 7.8, 18.82], [-1.95, 9.76, 18.82], [-1.95, 9.75, 20.76], [-3.88, 9.76, 20.81], [-1.95, 7.81, 20.78], [-3.92, 7.83, 22.74], [-1.82, 9.79, 22.78], [-1.98, 9.63, 24.66], [-3.87, 9.85, 24.71], [-1.94, 7.78, 24.48], [-7.8, 3.9, 7.33], [-5.86, 5.85, 7.12], [-5.85, 5.85, 9.03], [-0.0, 1.95, 9.07], [-5.85, 3.9, 9.07], [-7.8, 3.9, 11.08], [-5.85, 5.85, 11.04], [-5.85, 5.85, 12.97], [0.0, 1.95, 12.97], [-5.85, 3.9, 12.97], [0.0, 0.0, 14.92], [-5.85, 5.85, 14.92], [-5.85, 5.85, 16.87], [0.0, 1.95, 16.87], [-5.85, 3.9, 16.87], [0.0, 0.0, 18.82], [-5.85, 5.85, 18.82], [-5.85, 5.86, 20.76], [-0.02, 1.95, 20.81], [-5.85, 3.92, 20.82], [3.9, 7.8, 22.78], [-5.89, 5.99, 22.78], [-5.75, 5.82, 24.66], [-0.02, 1.87, 24.7], [-5.93, 3.94, 24.7], [0.0, 3.9, 7.33], [1.95, 5.85, 7.12], [1.95, 5.85, 9.03], [-0.0, 5.85, 9.07], [-5.85, 7.8, 9.07], [0.0, 3.9, 11.08], [1.95, 5.85, 11.04], [1.95, 5.85, 12.97], [0.0, 5.85, 12.97], [1.95, 3.9, 12.97], [0.0, 3.9, 14.92], [1.95, 5.85, 14.92], [1.95, 5.85, 16.87], [0.0, 5.85, 16.87], [1.95, 3.9, 16.87], [0.0, 3.9, 18.82], [1.95, 5.85, 18.82], [1.95, 5.84, 20.76], [0.01, 5.86, 20.78], [-5.85, 7.81, 20.74], [0.01, 3.87, 22.74], [1.99, 5.73, 22.78], [1.83, 5.87, 24.67], [-0.03, 5.85, 24.48], [1.95, 3.92, 25.11], [0.0, 7.81, 7.33], [-1.95, 1.95, 7.12], [-1.95, 1.95, 9.03], [-0.0, 9.75, 9.07], [1.95, 7.8, 9.07], [0.0, 7.8, 11.08], [-1.95, 1.95, 11.04], [-1.95, 1.95, 12.97], [-3.9, 1.95, 12.97], [1.95, 7.8, 12.97], [0.0, 7.8, 14.92], [-1.95, 1.95, 14.92], [-1.95, 1.95, 16.87], [-3.9, 1.95, 16.87], [1.95, 7.8, 16.87], [0.0, 7.8, 18.82], [-1.95, 1.95, 18.82], [-1.96, 1.95, 20.75], [-3.9, 1.95, 20.74], [1.95, 7.79, 20.81], [0.03, 7.82, 22.74], [-2.08, 1.92, 22.78], [-1.93, 2.05, 24.66], [-3.9, 1.95, 25.11], [2.04, 7.79, 24.71], [0.98, 6.83, 37.32], [-1.95, 5.85, 37.49], [-1.95, 5.85, 34.12], [0.98, 6.82, 34.11], [1.02, 6.83, 30.87], [-1.95, 5.85, 31.0], [-1.95, 5.85, 27.98], [1.02, 6.79, 27.65], [-0.97, 2.93, 37.32], [0.0, 9.76, 37.49], [0.0, 9.75, 34.12], [-0.97, 2.92, 34.11], [-0.97, 2.88, 30.87], [0.0, 9.75, 30.91], [0.0, 9.75, 27.56], [-1.01, 2.88, 27.64], [-2.92, 8.78, 37.32], [-5.85, 7.8, 37.49], [-5.85, 7.8, 34.12], [-2.92, 8.77, 34.11], [-2.93, 8.81, 30.88], [-5.85, 7.8, 30.91], [-5.85, 7.8, 27.56], [-2.89, 8.83, 27.65], [-4.87, 4.88, 37.32], [-3.9, 11.71, 37.49], [-3.9, 11.7, 34.12], [-4.88, 4.87, 34.11], [-4.92, 4.87, 30.87], [-3.9, 11.7, 30.92], [-3.9, 11.7, 26.52], [-4.92, 4.91, 27.65]], "largest_force_eV_per_A": 0.028}, "notes_on_the_results": {"warnings": ["The Fermi level has reached r²SCAN's own conduction band, whose carriers hold it back, so the barriers are less sure. The edges are read just behind the relaxed atoms.", "NdSb has few states at its Fermi level, which its faces, strain or doping can therefore move, and it's calculated without spin–orbit coupling."]}, "run_times": ["structure search with the learned potential PET-MAD and D3 (157 atoms): 356 s on 16 vCPUs (AMD EPYC).", "r²SCAN+rVV10 potentials and edges of a bulk crystal in our DFT code (5 atoms): 4 s on 16 vCPUs (AMD EPYC).", "HSE06 band edges of a bulk crystal in our DFT code (5 atoms): 5 s on 16 vCPUs (Intel Xeon).", "r²SCAN+rVV10 relaxation of a slab in our DFT code, 5 runs (32 to 157 atoms): 28 to 488 s each on 16 vCPUs (AMD EPYC).", "r²SCAN+rVV10 single point of a slab in our DFT code, 2 runs (157 atoms): 402 to 544 s each on 60 vCPUs (AMD EPYC, Intel Xeon).", "r²SCAN+rVV10 single point of a slab in our DFT code, 3 runs (32 to 125 atoms): 43 to 370 s each on 16 vCPUs (AMD EPYC)."]}